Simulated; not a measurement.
{"property": "how strain changes a point defect's energies", "host": "diamond", "formula": "C", "defect": "Mg on a site of C paired with an interstitial H", "symbol": "Mg_C–H_i", "method": "Plane-wave PAW DFT, in a supercell of 256 sites with one k-point away from Γ, Gaussian smearing of 0.01 eV and no symmetry, at 0 K and without vibrations, dispersion or spin–orbit coupling. Each charge starts from its own lowest site, structure and spin, which a search of many sites, rebonded shapes and random moves had found in r²SCAN and HSE06, without strain and with an older build. Other low shapes or spins were tried again here, and any that came lower was taken. HSE06 relaxed the atoms to 0.005 eV/Å without strain, and to 0.01 at each strain of the series. DD-r²SCAN and r²SCAN each moved the atoms again, without strain. Each method has its own lattice and elastic constants, and its cutoff's middle is 510 eV in HSE06, 570 eV in DD-r²SCAN and 570 eV in r²SCAN. DD-r²SCAN is a dielectric-dependent global hybrid on r²SCAN, whose 17.3% of exact exchange is the inverse of r²SCAN's optical permittivity. G₀W₀ gives only the slope of the host's gap, on r²SCAN's orbitals and lattice and among 6×6×6 k-points. Each relaxed cell was searched for lower electronic states, with an open shell's net spin held. A strained one starts from the unstrained structure and magnetic order, so another form may come lower under strain. Dipoles come from the stress less the perfect supercell's, averaged over the defect's own symmetry. Charged formation energies have Kumagai and Oba's correction, with r²SCAN's static permittivity and its slope in the strain. Their dipoles take the band edge's own slope, in place of the program's estimated offset.", "known_error": "Against measurements, and as a share of their mean size, HSE06 missed the volumes of 12 dopants in Si, Ge, GaAs and diamond by 20% on average, the pressure shifts of 16 levels in Si, Ge, GaAs and InP by 19%, and the traceless dipoles of 6 defects in Si and diamond by 26%, with every clear sign right. Most of those levels' shifts are largely the band's own. No other host was checked, and so no oxide or nitride.", "definitions": "Strain and stress are positive in tension. The conventional cell's a lies along x and its b in the plane of x and y, and tensors are listed as xx, yy, zz, yz, xz and xy. The elastic dipole is minus the formation energy's slope in the strain, with the atoms' chemical potentials fixed. The relaxation volume is that energy's slope in the pressure, where 1 Å³ is 6.24 meV/GPa. It's the crystal's change of volume at a fixed number of sites. An atom's listed neighbours are only its nearest, and may leave out bonds that are over about a tenth longer. A charged defect's values depend on where its electrons go, and have the Fermi level tied to the valence band's top unless they name the conduction band. Where a strain splits either edge, dipoles and slopes take its mean, while the series takes the highest valence state and the lowest conduction one. Under biaxial strain the crystal is a film on the named plane with a free face, and under uniaxial stress a bar along the named direction with free sides, both by linear elasticity. Slopes are for the printed orientation under each equivalent plane or direction. The series takes at each sign the one that lowers the energy most, as if the defect could turn. Each charge is oriented and turned by itself, so the difference of two charges' printed slopes needn't be a level's.", "notes": ["At the charge +1: Another spin lay close in the search, so the spin is uncertain.", "At a biaxial strain of -2% in HSE06, the charge +1 may have changed its form, as an atom moved 0.32 Å."], "host_crystal": {"space_group": "Fd-3m", "a_b_c_Å": {"HSE06": [3.546, 3.546, 3.546], "DD-r²SCAN": [3.546, 3.546, 3.546], "r²SCAN": [3.56, 3.56, 3.56]}, "volume_per_atom_Å3": {"HSE06": 5.57, "DD-r²SCAN": 5.57, "r²SCAN": 5.64}, "bulk_modulus_GPa": {"HSE06": 470, "DD-r²SCAN": 471, "r²SCAN": 451}, "elastic_constants_in_HSE06_GPa": {"C11": 1138, "C12": 137, "C44": 609}, "band_gap_eV": {"HSE06": 5.33, "DD-r²SCAN": 5.62, "r²SCAN": 4.36}, "gap_under_pressure_meV_per_GPa": {"HSE06": 5.3, "DD-r²SCAN": 5.5, "r²SCAN": 5.2, "G₀W₀": 6.2}, "dipole_to_add_per_unit_charge_for_the_conduction_band_in_HSE06_eV": [2.5, 2.5, 2.5, 0.0, 0.0, 0.0]}, "states": [{"charge": 1, "net_spin_μB": 2, "structure_in_HSE06": {"point_group_within_0.04_Å": "3m", "in_words": "One Mg lies between the sites, with 1 H at 1.58 Å, 3 C at 1.82 Å, 3 C at 1.98 Å and 3 C at 2.26 Å. One H lies between the sites, with 1 C at 1.01 Å. A site of C, which in the perfect crystal has 4 neighbours at a mean 1.53 Å, is empty, with 1 C at 1.73 Å and 3 C at 1.89 Å from its middle. The host's other largest moves are C by 0.36 Å, C by 0.36 Å and C by 0.36 Å. The largest moments, in μB, are 0.33 on C, 0.33 on C, 0.33 on C and 0.13 on Mg.", "nearest_atoms_Å": ["Mg -0.47 0.47 -0.47", "H 0.44 -0.44 0.44", "C 1.03 -1.03 1.03", "C -1.04 -1.16 -1.04", "C 1.16 1.04 -1.04", "C -1.04 1.04 1.16", "C -1.81 1.81 0.09", "C -1.81 -0.09 -1.81", "C 0.09 1.81 -1.81", "C -2.67 0.85 -0.85", "C -0.85 2.67 -0.85", "C -0.85 0.85 -2.67"]}, "Bader_charges_and_volumes_in_HSE06": "Mg +1.61 e and 3.6 Å³; H -0.20 e and 2.9 Å³", "elastic_dipole_eV": {"HSE06": [38.1, 38.1, 38.1, 2.6, -2.6, 2.6], "DD-r²SCAN": [38.3, 38.3, 38.3, 2.8, -2.8, 2.8], "r²SCAN": [37.5, 37.5, 37.5, 2.8, -2.8, 2.8]}, "relaxation_volume_Å3": {"HSE06": 13.0, "DD-r²SCAN": 13.0, "r²SCAN": 13.3}, "relaxation_volume_with_the_Fermi_level_at_the_conduction_band_Å3": {"HSE06": 13.8, "DD-r²SCAN": 13.9, "r²SCAN": 14.1}, "slopes_of_the_formation_energy": {"meV_per_%_of_biaxial_strain": {"(0 0 1), (0 1 0), (1 0 0)": {"HSE06": -670, "DD-r²SCAN": -681, "r²SCAN": -668}}, "meV_per_%_of_strain_under_uniaxial_stress": {"[1 1 0], [1 0 -1], [0 1 1]": {"HSE06": -358, "DD-r²SCAN": -365, "r²SCAN": -358}, "[1 -1 0], [1 0 1], [0 1 -1]": {"HSE06": -306, "DD-r²SCAN": -309, "r²SCAN": -301}}}}, {"charge": 0, "net_spin_μB": 1, "structure_in_HSE06": {"point_group_within_0.04_Å": "1", "in_words": "One H lies between the sites, with 1 C at 1.04 Å. One Mg lies between the sites, with 1 H at 1.55 Å, 3 C at 1.78 to 1.80 Å, 3 C at 1.99 to 2.06 Å and 3 C at 2.29 to 2.35 Å. A site of C, which in the perfect crystal has 4 neighbours at a mean 1.53 Å, is empty, with 4 C at 1.71 to 1.94 Å from its middle. The host's other largest moves are C by 0.41 Å and C by 0.34 Å. The largest moments, in μB, are 0.39 on C.", "nearest_atoms_Å": ["Mg 0.36 -0.38 0.57", "H -0.31 0.33 -0.64", "C -1.02 1.03 -0.93", "C 1.00 1.18 1.14", "C -1.21 -1.04 1.18", "C 0.97 -0.98 -1.02", "C -0.10 -1.78 1.91", "C 1.78 0.12 1.91", "C 1.77 -1.76 0.01", "C 0.84 -0.82 2.76", "C 0.83 -2.63 0.95", "C 2.63 -0.82 0.95"]}, "Bader_charges_and_volumes_in_HSE06": "H -0.08 e and 2.5 Å³; Mg +1.62 e and 3.5 Å³", "elastic_dipole_eV": {"HSE06": [33.8, 36.4, 41.3, 5.0, -3.1, 6.1], "DD-r²SCAN": [34.5, 37.7, 40.8, 5.4, -2.9, 5.7], "r²SCAN": [34.2, 34.2, 41.2, 4.4, -4.4, 5.7]}, "relaxation_volume_Å3": {"HSE06": 12.7, "DD-r²SCAN": 12.8, "r²SCAN": 13.0}, "slopes_of_the_formation_energy": {"meV_per_%_of_biaxial_strain": {"(0 0 1)": {"HSE06": -603, "DD-r²SCAN": -632, "r²SCAN": -596}, "(0 1 0)": {"HSE06": -663, "DD-r²SCAN": -669, "r²SCAN": -681}, "(1 0 0)": {"HSE06": -696, "DD-r²SCAN": -709, "r²SCAN": -681}}, "meV_per_%_of_strain_under_uniaxial_stress": {"[1 1 0], [1 0 -1]": {"HSE06": -360, "DD-r²SCAN": -365, "r²SCAN": -366}, "[1 -1 0]": {"HSE06": -237, "DD-r²SCAN": -255, "r²SCAN": -237}, "[0 1 1]": {"HSE06": -394, "DD-r²SCAN": -405, "r²SCAN": -381}, "[1 0 1]": {"HSE06": -297, "DD-r²SCAN": -302, "r²SCAN": -291}, "[0 1 -1]": {"HSE06": -294, "DD-r²SCAN": -297, "r²SCAN": -291}}}}, {"charge": -1, "net_spin_μB": 0, "structure_in_HSE06": {"point_group_within_0.04_Å": "m", "in_words": "One H lies between the sites, with 1 C at 1.03 Å. One Mg lies between the sites, with 1 H at 1.54 Å, 3 C at 1.77 to 1.80 Å, 3 C at 2.01 to 2.05 Å and 3 C at 2.29 to 2.33 Å. A site of C, which in the perfect crystal has 4 neighbours at a mean 1.53 Å, is empty, with 4 C at 1.71 to 1.87 Å from its middle. The host's other largest moves are C by 0.34 Å and C by 0.34 Å.", "nearest_atoms_Å": ["H 0.33 -0.33 0.63", "Mg -0.37 0.37 -0.55", "C 1.02 -1.02 0.93", "C 1.18 1.01 -1.12", "C -1.01 -1.18 -1.12", "C -0.98 0.98 1.03", "C -1.78 -0.12 -1.90", "C 0.12 1.78 -1.90", "C -1.77 1.77 -0.01", "C -0.83 0.83 -2.75", "C -2.63 0.83 -0.95", "C -0.83 2.63 -0.95"]}, "Bader_charges_and_volumes_in_HSE06": "H -0.07 e and 2.4 Å³; Mg +1.62 e and 3.5 Å³", "elastic_dipole_eV": {"HSE06": [36.8, 36.8, 39.8, 4.6, -4.6, 9.2], "DD-r²SCAN": [37.8, 37.8, 39.5, 5.2, -5.2, 7.7], "r²SCAN": [36.6, 36.6, 38.9, 4.9, -4.9, 8.2]}, "relaxation_volume_Å3": {"HSE06": 12.9, "DD-r²SCAN": 13.0, "r²SCAN": 13.3}, "relaxation_volume_with_the_Fermi_level_at_the_conduction_band_Å3": {"HSE06": 12.0, "DD-r²SCAN": 12.2, "r²SCAN": 12.4}, "slopes_of_the_formation_energy": {"meV_per_%_of_biaxial_strain": {"(0 0 1)": {"HSE06": -640, "DD-r²SCAN": -668, "r²SCAN": -649}, "(0 1 0), (1 0 0)": {"HSE06": -677, "DD-r²SCAN": -689, "r²SCAN": -676}}, "meV_per_%_of_strain_under_uniaxial_stress": {"[1 1 0]": {"HSE06": -410, "DD-r²SCAN": -408, "r²SCAN": -403}, "[1 -1 0]": {"HSE06": -223, "DD-r²SCAN": -253, "r²SCAN": -237}, "[1 0 -1], [0 1 1]": {"HSE06": -382, "DD-r²SCAN": -393, "r²SCAN": -383}, "[1 0 1], [0 1 -1]": {"HSE06": -289, "DD-r²SCAN": -288, "r²SCAN": -284}}}}], "levels": [{"transition": "(+1/0)", "above_the_valence_band_eV": {"HSE06": 1.16, "DD-r²SCAN": 1.29, "r²SCAN": 0.77}, "growth_of_its_distance_from_the_valence_band_meV_per_GPa": {"HSE06": -2, "DD-r²SCAN": -1, "r²SCAN": -2}, "growth_of_its_distance_from_the_conduction_band_meV_per_GPa": {"HSE06": 7, "DD-r²SCAN": 7, "r²SCAN": 7}}, {"transition": "(0/-1)", "above_the_valence_band_eV": {"HSE06": 2.04, "DD-r²SCAN": 2.19, "r²SCAN": 1.66}, "growth_of_its_distance_from_the_valence_band_meV_per_GPa": {"HSE06": 1, "DD-r²SCAN": 1, "r²SCAN": 2}, "growth_of_its_distance_from_the_conduction_band_meV_per_GPa": {"HSE06": 4, "DD-r²SCAN": 4, "r²SCAN": 3}}], "agreement_of_the_methods": "Each of the defect's volumes and slopes has 3 methods. Of the 24 that aren't close to zero, they agree on every sign, and their range is a median 3% of the largest size.", "series_in_HSE06": {"hydrostatic_pressure": {"volume_change_%": [-1.5, 0.0, 1.5], "pressure_GPa": [7.27, 0.0, -6.85], "band_gap_eV": [5.366, 5.328, 5.291], "charge_+1": {"change_in_formation_energy_meV": [576, 0, -566], "the_same_at_the_conduction_band_meV": [613, 0, -603], "mean_distance_from_Mg_to_its_1_nearest_H_Å": [1.564, 1.577, 1.591], "mean_distance_from_H_to_its_1_nearest_C_Å": [1.009, 1.013, 1.016]}, "charge_0": {"change_in_formation_energy_meV": [560, 0, -554], "mean_distance_from_H_to_its_1_nearest_C_Å": [1.04, 1.036, 1.032], "mean_distance_from_Mg_to_its_1_nearest_H_Å": [1.54, 1.554, 1.568]}, "charge_-1": {"change_in_formation_energy_meV": [570, 0, -563], "mean_distance_from_H_to_its_1_nearest_C_Å": [1.033, 1.029, 1.025], "mean_distance_from_Mg_to_its_1_nearest_H_Å": [1.53, 1.541, 1.553]}, "(+1/0)_above_the_valence_band_eV": [1.144, 1.159, 1.171], "(0/-1)_above_the_valence_band_eV": [2.049, 2.04, 2.031]}, "biaxial_strain_on_(0 0 1)_unless_another_is_named": {"strain_%": [-2.0, -1.0, 0.0, 1.0, 2.0], "stress_GPa": [-26.73, -12.88, 0.0, 11.97, 23.08], "volume_change_per_unit_strain": 1.76, "band_gap_eV": [5.069, 5.2, 5.328, 4.952, 4.591], "rise_of_the_valence_top_beyond_its_mean_slope_meV": [146, 69, 0, 130, 254], "what_spin–orbit_coupling_would_add_to_that_rise_meV": [0, 0, 0, -5, -5], "charge_+1": {"change_in_formation_energy_meV": [1432, 728, 0, -547, -1112], "the_same_at_the_conduction_band_meV": [1173, 600, 0, -923, -1848], "mean_distance_from_Mg_to_its_1_nearest_H_Å": [1.546, 1.562, 1.577, 1.592, 1.606], "mean_distance_from_H_to_its_1_nearest_C_Å": [1.016, 1.011, 1.013, 1.017, 1.021]}, "charge_0": {"plane": ["(0 0 1)", "(0 0 1)", null, "(1 0 0)", "(1 0 0)"], "change_in_formation_energy_meV": [1158, 590, 0, -699, -1405], "mean_distance_from_H_to_its_1_nearest_C_Å": [1.053, 1.046, 1.036, 1.032, 1.03], "mean_distance_from_Mg_to_its_1_nearest_H_Å": [1.526, 1.539, 1.554, 1.572, 1.589]}, "charge_-1": {"plane": ["(0 0 1)", "(0 0 1)", null, "(0 1 0)", "(0 1 0)"], "change_in_formation_energy_meV": [1108, 563, 0, -809, -1615], "mean_distance_from_H_to_its_1_nearest_C_Å": [1.047, 1.039, 1.029, 1.03, 1.03], "mean_distance_from_Mg_to_its_1_nearest_H_Å": [1.514, 1.528, 1.541, 1.553, 1.565]}, "(+1/0)_above_the_valence_band_eV": [0.885, 1.021, 1.159, 1.007, 0.866], "(0/-1)_above_the_valence_band_eV": [1.99, 2.012, 2.04, 1.93, 1.83]}, "uniaxial_stress_along_[1 1 0]_unless_another_is_named": {"strain_%": [-1.0, 0.0, 1.0], "stress_GPa": [-12.67, 0.0, 11.93], "volume_change_per_unit_strain": 0.87, "band_gap_eV": [5.247, 5.328, 5.13], "rise_of_the_valence_top_beyond_its_mean_slope_meV": [52, 0, 63], "what_spin–orbit_coupling_would_add_to_that_rise_meV": [-4, 0, -4], "charge_+1": {"direction": ["[1 -1 0]", null, "[1 1 0]"], "change_in_formation_energy_meV": [338, 0, -306], "the_same_at_the_conduction_band_meV": [257, 0, -504], "mean_distance_from_Mg_to_its_1_nearest_H_Å": [1.564, 1.577, 1.578], "mean_distance_from_H_to_its_1_nearest_C_Å": [1.015, 1.013, 1.014]}, "charge_0": {"direction": ["[1 -1 0]", null, "[0 1 1]"], "change_in_formation_energy_meV": [223, 0, -400], "mean_distance_from_H_to_its_1_nearest_C_Å": [1.05, 1.036, 1.031], "mean_distance_from_Mg_to_its_1_nearest_H_Å": [1.534, 1.554, 1.561]}, "charge_-1": {"direction": ["[1 -1 0]", null, "[1 1 0]"], "change_in_formation_energy_meV": [155, 0, -480], "mean_distance_from_H_to_its_1_nearest_C_Å": [1.044, 1.029, 1.037], "mean_distance_from_Mg_to_its_1_nearest_H_Å": [1.528, 1.541, 1.54]}, "(+1/0)_above_the_valence_band_eV": [1.044, 1.159, 1.065], "(0/-1)_above_the_valence_band_eV": [1.971, 2.04, 1.96]}}, "run_times": ["r²SCAN relaxation and search for lower states of the perfect supercell, in the DFT code (256 atoms): 198 s on 8 vCPUs (AMD EPYC).", "r²SCAN relaxation, in the DFT code, 2 runs (257 atoms): 128 to 234 s each on 8 vCPUs (AMD EPYC 9755).", "HSE06 relaxation and search for lower states of the perfect supercell, in the DFT code (256 atoms): 982 s on 8 vCPUs (AMD EPYC).", "HSE06 relaxation, in the DFT code, 2 runs (257 atoms): 19 to 22 s each on one H100.", "HSE06 relaxation and search for lower states, in the DFT code, 3 runs (257 atoms): 28 to 50 s each on one H100.", "HSE06 relaxations and searches for lower states under strain of the perfect supercell, in the DFT code, 4 runs (256 atoms): 34 to 77 s each on one H200.", "HSE06 relaxations and searches for lower states under strain, in the DFT code, 3 runs (257 atoms): 167 to 219 s each on one H100.", "HSE06 relaxations and searches for lower states under strain of the perfect supercell, in the DFT code, 3 runs (256 atoms): 41 to 68 s each on one H100.", "DD-r²SCAN relaxation and search for lower states of the perfect supercell, in the DFT code (256 atoms): 31 s on one H200.", "DD-r²SCAN relaxation and search for lower states, in the DFT code, 3 runs (257 atoms): 39 to 46 s each on one H100.", "r²SCAN relaxation and search for lower states, in the DFT code, 3 runs (257 atoms): 260 to 502 s each on 8 vCPUs (AMD EPYC 9755)."]}